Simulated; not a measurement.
{"material": "amorphous Sb₁₆Si₁₀S₆₆.₆Te₇.₄", "family": "chalcogenide glasses", "design": {"Ge": 0, "As": 0, "Sb": 16, "Si": 10, "Ga": 0, "chalcogens": {"S": 90, "Te": 10}}, "nominal_atomic_percent": {"Sb": 16, "Si": 10, "S": 66.6, "Te": 7.4}, "method": "One small cell of this glass. Two learned potentials were used, both NEPs fitted to r²SCAN-D3. The second is the first, fitted further with 1,739 structures of Sb with S, Se or Te. The second quenched this cell from the melt, at the density of its own larger glasses. The first's quench, which is also among the runs, only gave the glass's own record its density. r²SCAN-D3 in the DFT code relaxed the atoms without spin, with the volume held, and HSE06 was run on the result. A gap lies between a cell's highest filled and lowest empty levels at Γ. The gap without tail states leaves about four orbitals per hundred atoms out of each band. The formation energy is from the elements' crystals, with no correction. The quench is many orders of magnitude faster than any real melt's, and the glass has no hydrogen or pores, so a deposited film may be denser or lighter. This composition may crystallise or unmix when it is really melted. The potentials' structures are approximate, which can leave the gaps a little too narrow, and the second's haven't been compared with measurements. No glass with Sb and without Ge was compared with measurements.", "check_against_measurements": "None of these values has been checked against measurements.", "atoms_in_the_cell": {"S": 55, "Sb": 14, "Si": 8, "Te": 6}, "shows_crystalline_order": false, "formation_energy_ev_per_atom": -0.254, "r2scan_gap_ev": null, "r2scan_gap_without_tail_states_ev": 2.123, "hse06_gap_ev": null, "hse06_gap_without_tail_states_ev": 2.733, "relaxation": {"converged": true, "largest_force_left_ev_per_angstrom": 0.037}, "structure_from_the_learned_potential": {"cubic_cell_side_angstrom": 13.363, "positions_angstrom": {"S": [[10.417, 3.509, 12.44], [11.552, 6.782, 6.539], [2.334, 7.154, 4.273], [3.606, 3.973, 4.452], [10.213, 9.852, 10.002], [8.131, 6.436, 0.514], [3.96, 2.307, 10.835], [12.107, 10.734, 6.821], [7.343, 2.42, 11.683], [10.187, 12.688, 12.007], [5.564, 8.315, 12.248], [1.321, 12.623, 7.737], [8.344, 8.076, 5.968], [5.955, 1.198, 3.348], [2.974, 10.752, 10.871], [10.314, 6.663, 11.192], [5.69, 10.603, 4.412], [7.491, 11.548, 4.652], [4.716, 8.103, 2.064], [1.08, 1.428, 4.743], [4.022, 3.946, 6.483], [0.914, 4.841, 6.559], [7.61, 12.079, 1.201], [5.145, 5.108, 10.044], [3.428, 12.921, 13.226], [0.474, 4.668, 3.084], [0.124, 1.939, 1.059], [9.171, 2.404, 3.877], [0.121, 12.063, 12.466], [0.035, 4.971, 12.232], [11.778, 4.244, 9.224], [11.053, 13.355, 1.986], [12.676, 0.457, 5.171], [6.779, 10.96, 7.807], [2.943, 0.741, 9.931], [1.975, 9.896, 0.868], [6.933, 5.988, 10.523], [9.867, 5.769, 3.436], [12.6, 7.912, 2.273], [12.945, 1.665, 10.932], [4.66, 0.272, 6.281], [9.774, 9.424, 13.341], [8.709, 4.561, 6.686], [5.911, 12.73, 10.737], [11.791, 1.93, 2.179], [1.292, 11.027, 4.525], [5.9, 9.128, 0.751], [4.32, 0.384, 4.279], [2.262, 3.486, 7.368], [6.502, 1.984, 8.507], [1.663, 8.923, 7.64], [6.534, 9.244, 8.865], [12.932, 8.63, 12.006], [9.791, 1.133, 8.985], [5.171, 5.025, 0.16]], "Sb": [[8.642, 10.843, 11.648], [4.604, 11.126, 6.596], [11.254, 5.656, 13.243], [8.441, 3.129, 9.532], [9.152, 0.543, 0.48], [12.092, 1.894, 8.652], [10.387, 7.882, 4.606], [0.338, 10.634, 8.843], [1.323, 6.721, 1.982], [12.887, 10.117, 0.638], [10.57, 4.104, 5.1], [6.892, 4.837, 1.905], [0.354, 8.951, 5.544], [9.391, 6.709, 7.749]], "Si": [[3.868, 12.635, 11.147], [12.159, 3.586, 11.226], [1.808, 5.097, 4.646], [2.085, 11.36, 12.741], [10.843, 8.657, 11.632], [0.225, 12.106, 5.982], [6.474, 6.409, 12.559], [5.9, 1.472, 10.482]], "Te": [[3.648, 6.823, 9.194], [5.463, 7.644, 7.287], [8.807, 10.736, 2.776], [7.239, 2.107, 5.238], [1.802, 0.855, 2.496], [6.146, 6.963, 3.647]]}}, "structure_relaxed_by_dft": {"cubic_cell_side_angstrom": 13.363, "positions_angstrom": {"S": [[10.763, 3.651, 12.371], [11.616, 6.472, 5.375], [1.989, 7.464, 4.546], [3.411, 4.242, 4.504], [10.097, 10.182, 10.048], [7.891, 5.986, 13.134], [4.465, 2.248, 11.201], [11.855, 11.324, 6.633], [7.797, 2.353, 11.819], [10.197, 12.853, 12.386], [5.132, 8.074, 12.165], [1.38, 12.456, 7.943], [8.697, 8.193, 5.409], [5.17, 0.922, 4.235], [3.338, 10.805, 10.739], [10.47, 6.902, 10.887], [5.537, 10.689, 4.593], [7.38, 11.63, 4.7], [4.808, 7.909, 2.185], [1.28, 1.446, 4.172], [3.832, 4.157, 6.549], [0.721, 4.889, 6.574], [7.527, 11.835, 1.219], [4.111, 5.146, 9.811], [4.118, 12.746, 13.207], [0.513, 4.87, 2.881], [12.827, 1.844, 1.045], [8.637, 1.765, 5.202], [0.68, 12.453, 12.358], [0.176, 5.479, 12.432], [12.202, 4.616, 9.293], [10.665, 13.257, 2.686], [13.011, 0.688, 5.218], [7.213, 10.257, 7.88], [3.309, 0.891, 10.123], [2.088, 10.023, 0.779], [6.094, 5.364, 10.317], [9.326, 4.729, 3.388], [12.655, 8.259, 2.14], [0.23, 2.132, 11.011], [5.4, 13.035, 7.306], [9.891, 9.312, 13.35], [8.743, 4.932, 7.014], [6.369, 12.819, 10.475], [11.396, 1.842, 2.495], [1.465, 11.007, 4.768], [5.669, 8.914, 0.637], [4.113, 0.496, 5.955], [2.062, 3.391, 7.182], [6.969, 2.354, 8.573], [0.516, 8.63, 7.697], [7.179, 8.259, 8.506], [12.986, 8.989, 11.852], [10.303, 1.48, 8.975], [4.724, 4.861, 0.177]], "Sb": [[8.635, 11.006, 12.023], [4.939, 10.609, 6.98], [11.18, 5.975, 13.07], [8.909, 3.372, 9.782], [9.034, 0.478, 0.956], [12.604, 2.249, 8.73], [9.98, 7.115, 3.579], [13.114, 10.72, 8.748], [1.327, 7.081, 2.004], [13.037, 10.571, 0.43], [10.18, 3.642, 5.455], [6.833, 4.391, 1.391], [13.284, 9.092, 5.319], [9.955, 7.093, 7.197]], "Si": [[4.339, 12.657, 11.091], [12.601, 3.948, 11.292], [1.553, 5.328, 4.639], [2.509, 11.459, 12.647], [10.891, 8.879, 11.507], [0.373, 12.253, 6.09], [5.946, 6.096, 12.322], [6.38, 1.63, 10.457]], "Te": [[3.529, 7.243, 8.729], [5.627, 7.14, 7.014], [8.585, 10.532, 2.993], [6.534, 2.859, 4.636], [1.205, 0.428, 1.996], [6.543, 6.562, 3.231]]}}, "notes_on_the_results": {"why_null": "Values of r2scan_gap_ev and hse06_gap_ev that aren't known to be sound are left out."}, "run_times": ["the first learned potential's quench at 0.5 K/ps in LAMMPS, 4 melts to a run, 4 runs (399 to 401 atoms): 6,005 to 6,737 s each on 4 vCPUs (AMD EPYC).", "the second learned potential's quench at 0.5 K/ps in LAMMPS, 16 melts to a run: 4,728 s on 16 vCPUs (Intel Xeon).", "the second learned potential's quench of small cells in LAMMPS, 6 cells to a run: 139 s on 8 vCPUs (AMD EPYC).", "r²SCAN-D3 relaxation of the atoms in the DFT code, 6 cells to a run: 246 s on 16 vCPUs (AMD EPYC).", "HSE06 single point, 6 cells to a run: 165 s on 16 vCPUs (Intel Xeon).", "r²SCAN-D3 single point, 6 cells to a run: 88 s on 16 vCPUs (Intel Xeon)."]}